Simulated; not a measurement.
{"series": "Reactions of Al(CH3)2Cl in the gas: insertion at Al–Cl", "what_changes": "the other molecule", "about": "These values are gathered from the members' own records, and the series may have further members that aren't given here. A pair of members is compared in the methods that have both. The methods disagree on it if two put it in opposite orders, each by more than any stated margin, and it's otherwise too close to tell if one is within that margin. Signs are counted likewise. A percentage is null where the mean size is within the margin. Agreement between methods doesn't show that they're right.", "quantities": [{"quantity": "the reaction's enthalpy at 298 K, in kJ/mol", "methods_and_checks": ["Single points in def2-TZVPD in PySCF, on ωB97X-D3(BJ) structures (or in a few cases ωB97X-V's) that the learned potential OrbMol-v2 proposed, with harmonic thermal terms. Each is one reaction of free molecules in the gas, which was listed by rule, and the pair may react faster in another way. Against measurements on small molecules, ωB97M-V missed three of our five marks. Its reaction enthalpies are off by 7 kJ/mol on average (8%) in 27 cases with no transition metal, which passed, and by 20 (24%) in 14 with one, which missed. Its 16 rates of abstraction are off threefold on average, which passed. Its 12 other rates are off twentyfold, and their changes between like cases by 106%, which missed. The worst are its only two of transition metals: Ti(NMe2)4 with NH3 is ten million times too slow, for no known reason, and Fe(CO)4 with H2, which changes spin, 20,000 times too fast. Its 20 activation energies are off by 7 kJ/mol (42%), which missed. In that order CCSD(T), which lacks that Ti case, is off by 6%, 16%, elevenfold, eightfold and 21%. Four more cases have no calculated rate. Nearly all the rates are of silanes and germanes, and none is of Mo, W, Ru, Rh or Ir, nor of an exchange between centres, a silylation, an addition to an oxo or a transfer of O."], "members": [{"member": "Al(CH3)2Cl + GeH2 → Al(GeH2Cl)(CH3)2", "note": "Its own record has doubts.", "ωB97M-V": -104.0, "PW6B95-D3(BJ)": -114.8, "PBE0-D3(BJ)": -124.6, "r²SCAN-D4": -127.3}, {"member": "Al(CH3)2Cl + SiCl2 → Al(SiCl3)(CH3)2", "note": "Its own record has doubts.", "ωB97M-V": -61.9, "PW6B95-D3(BJ)": -73.3, "PBE0-D3(BJ)": -90.8, "r²SCAN-D4": -86.1}, {"member": "Al(CH3)2Cl + SiF2 → Al(SiClF2)(CH3)2", "note": "Its own record has doubts. ", "ωB97M-V": -50.3, "PW6B95-D3(BJ)": -65.8, "PBE0-D3(BJ)": -82.3, "r²SCAN-D4": -82.7}, {"member": "Al(CH3)2Cl + SiH2 → Al(SiH2Cl)(CH3)2", "note": "Its own record has doubts.", "ωB97M-V": -134.2, "PW6B95-D3(BJ)": -150.6, "PBE0-D3(BJ)": -165.2, "r²SCAN-D4": -163.8}, {"member": "Al(CH3)2Cl + SiHCl → Al(SiHCl2)(CH3)2", "note": "Its own record has doubts.", "ωB97M-V": -103.2, "PW6B95-D3(BJ)": -116.5, "PBE0-D3(BJ)": -132.8, "r²SCAN-D4": -130.0}], "agreement": {"margin": 4.0, "all methods": {"on_each_member's_sign": {"agree": 5, "disagree": 0}, "on_each_pair's_order": {"agree": 8, "disagree": 0, "too_close_to_tell": 2}}, "PW6B95-D3(BJ) against ωB97M-V": {"on_each_member's_sign": {"agree": 5, "disagree": 0}, "on_each_pair's_order": {"agree": 9, "disagree": 0, "too_close_to_tell": 1}, "mean_difference": -13.5, "mean_absolute_difference_as_percent_of_the_mean_size": 14.9, "mean_absolute_difference_in_changes_between_members_as_percent_of_their_mean_size": 7.3}, "PBE0-D3(BJ) against ωB97M-V": {"on_each_member's_sign": {"agree": 5, "disagree": 0}, "on_each_pair's_order": {"agree": 9, "disagree": 0, "too_close_to_tell": 1}, "mean_difference": -28.4, "mean_absolute_difference_as_percent_of_the_mean_size": 31.3, "mean_absolute_difference_in_changes_between_members_as_percent_of_their_mean_size": 11.9}, "r²SCAN-D4 against ωB97M-V": {"on_each_member's_sign": {"agree": 5, "disagree": 0}, "on_each_pair's_order": {"agree": 8, "disagree": 0, "too_close_to_tell": 2}, "mean_difference": -27.3, "mean_absolute_difference_as_percent_of_the_mean_size": 30.0, "mean_absolute_difference_in_changes_between_members_as_percent_of_their_mean_size": 11.2}}}]}